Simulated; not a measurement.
{"material": "amorphous Si₉₁Sc₉ oxynitride with 32% N", "family": "silicate, aluminate and oxynitride glasses", "design": {"Al": 0, "Mg": 0, "Sr": 0, "La": 0, "Y": 0, "Sc": 9, "Ta": 0, "Ti": 0, "nitrogen": 32}, "nominal_atomic_percent": {"Si": 33.89, "Sc": 3.35, "O": 42.68, "N": 20.08}, "method": "One small cell of this glass, which a learned potential quenched from the melt. r²SCAN in the DFT code relaxed the atoms without spin, in a cell whose volume the potential had set, and HSE06 was run on the result. A gap lies between a cell's highest filled and lowest empty levels at Γ, so tail and defect states count. The formation energy is from the elements' crystals and O₂ and N₂ molecules, with no correction. The quench is many orders of magnitude faster than any real melt's, and the glass has no hydrogen or pores, so a deposited film may be denser or lighter. This composition may crystallise, unmix or lose nitrogen when it is really melted.", "check_against_measurements": "None of these values has been checked against measurements.", "atoms_in_the_cell": {"N": 16, "O": 35, "Sc": 2, "Si": 28}, "shows_crystalline_order": false, "formation_energy_ev_per_atom": -2.273, "r2scan_gap_ev": 2.795, "hse06_gap_ev": 4.056, "relaxation": {"converged": true, "steps": 7, "energy_change_ev": -0.152, "largest_force_left_ev_per_angstrom": 0.016}, "structure_from_the_learned_potential": {"cubic_cell_side_angstrom": 10.175, "positions_angstrom": {"N": [[5.105, 3.016, 1.95], [2.975, 6.071, 6.566], [1.846, 7.123, 4.151], [5.298, 7.159, 7.593], [4.463, 7.472, 4.758], [8.164, 0.255, 4.254], [10.084, 7.229, 7.813], [8.498, 4.896, 8.468], [0.804, 4.43, 3.779], [0.238, 9.317, 2.941], [7.684, 8.646, 9.008], [2.828, 2.442, 3.314], [5.996, 3.233, 9.305], [3.753, 4.327, 7.978], [3.363, 6.463, 9.668], [5.509, 1.14, 4.026]], "O": [[0.82, 4.645, 7.247], [8.568, 4.465, 5.218], [6.235, 9.045, 5.63], [6.799, 6.304, 5.465], [0.116, 8.969, 5.334], [1.377, 0.633, 0.89], [2.258, 3.261, 5.766], [2.258, 8.485, 6.522], [1.616, 6.19, 1.705], [0.829, 5.314, 9.627], [3.9, 1.5, 0.052], [4.753, 2.047, 7.066], [6.988, 5.188, 0.567], [5.513, 8.138, 0.011], [3.198, 0.25, 4.976], [0.451, 1.612, 4.445], [8.46, 4.991, 2.651], [8.06, 7.418, 1.585], [10.037, 8.681, 0.161], [0.013, 9.646, 7.885], [6.514, 1.086, 0.706], [9.486, 6.757, 4.109], [3.097, 9.118, 0.039], [5.264, 9.727, 8.11], [3.416, 5.005, 3.223], [3.611, 0.131, 2.283], [6.088, 6.257, 2.804], [6.186, 3.855, 4.333], [2.805, 4.058, 0.895], [6.118, 8.865, 3.009], [8.428, 2.936, 0.207], [3.991, 7.542, 1.995], [6.311, 4.153, 6.875], [7.62, 2.374, 2.664], [8.886, 0.469, 1.214]], "Sc": [[4.622, 0.301, 6.419], [7.293, 9.013, 0.905]], "Si": [[3.938, 6.075, 8.036], [9.388, 5.111, 3.963], [0.663, 8.514, 6.906], [5.12, 7.498, 3.147], [7.561, 4.151, 9.6], [2.387, 4.474, 6.847], [5.185, 3.393, 7.792], [7.944, 1.806, 1.208], [6.632, 9.935, 4.223], [9.355, 8.502, 8.822], [6.133, 2.621, 3.304], [5.744, 7.426, 5.92], [1.513, 2.898, 4.349], [3.553, 3.642, 2.305], [1.926, 5.675, 3.221], [9.769, 0.218, 4.223], [0.378, 7.948, 3.962], [2.148, 5.468, 0.329], [7.424, 5.985, 1.887], [6.047, 8.425, 8.592], [3.935, 7.793, 0.398], [10.029, 5.484, 8.294], [2.991, 0.368, 0.803], [0.159, 9.806, 1.293], [6.971, 4.667, 5.515], [5.316, 2.266, 0.38], [3.742, 0.99, 3.668], [2.896, 7.335, 5.468]]}}, "structure_relaxed_by_dft": {"cubic_cell_side_angstrom": 10.175, "positions_angstrom": {"N": [[5.121, 3.019, 1.968], [2.959, 6.058, 6.56], [1.825, 7.087, 4.151], [5.291, 7.171, 7.588], [4.45, 7.463, 4.758], [8.165, 0.192, 4.274], [10.111, 7.23, 7.836], [8.516, 4.931, 8.523], [0.775, 4.411, 3.774], [0.249, 9.316, 2.927], [7.69, 8.637, 8.988], [2.818, 2.42, 3.297], [6.011, 3.227, 9.3], [3.729, 4.32, 7.992], [3.38, 6.467, 9.664], [5.51, 1.139, 4.04]], "O": [[0.805, 4.635, 7.208], [8.553, 4.498, 5.234], [6.211, 9.061, 5.666], [6.796, 6.34, 5.446], [0.107, 8.94, 5.312], [1.409, 0.64, 0.9], [2.273, 3.246, 5.749], [2.254, 8.485, 6.5], [1.61, 6.168, 1.687], [0.873, 5.291, 9.595], [3.926, 1.491, 0.055], [4.797, 2.1, 7.004], [6.937, 5.183, 0.559], [5.531, 8.134, 0.009], [3.22, 0.242, 4.973], [0.444, 1.593, 4.448], [8.422, 4.966, 2.646], [8.044, 7.394, 1.579], [10.0, 8.726, 0.15], [0.001, 9.654, 7.846], [6.538, 1.111, 0.736], [9.476, 6.746, 4.035], [3.099, 9.115, 0.041], [5.272, 9.752, 8.138], [3.387, 4.981, 3.237], [3.65, 0.125, 2.281], [6.054, 6.244, 2.786], [6.18, 3.848, 4.372], [2.834, 4.054, 0.888], [6.107, 8.846, 3.035], [8.433, 2.971, 0.249], [3.979, 7.566, 1.996], [6.271, 4.25, 6.896], [7.637, 2.381, 2.711], [8.917, 0.515, 1.249]], "Sc": [[4.612, 0.34, 6.458], [7.349, 8.989, 0.886]], "Si": [[3.934, 6.08, 8.019], [9.356, 5.096, 3.954], [0.668, 8.503, 6.903], [5.107, 7.496, 3.152], [7.569, 4.16, 9.605], [2.376, 4.453, 6.842], [5.184, 3.419, 7.801], [7.959, 1.835, 1.236], [6.615, 9.927, 4.233], [9.356, 8.511, 8.793], [6.151, 2.616, 3.335], [5.727, 7.445, 5.92], [1.507, 2.882, 4.348], [3.555, 3.627, 2.303], [1.903, 5.648, 3.203], [9.77, 0.2, 4.228], [0.374, 7.939, 3.945], [2.169, 5.45, 0.308], [7.391, 5.958, 1.88], [6.047, 8.44, 8.594], [3.955, 7.794, 0.395], [10.04, 5.468, 8.282], [3.021, 0.361, 0.812], [0.173, 9.834, 1.285], [6.957, 4.704, 5.53], [5.34, 2.266, 0.387], [3.752, 0.979, 3.67], [2.882, 7.322, 5.458]]}}, "run_times": ["a learned potential's quench at 7 K/ps in LAMMPS, 4 melts to a run, 4 runs (400 to 403 atoms): 4,547 to 5,208 s each on 4 vCPUs (AMD EPYC).", "a learned potential's quench of 6 small cells in LAMMPS (83 atoms): 259 s on 4 vCPUs (AMD EPYC).", "r²SCAN relaxation, 6 runs (78 to 83 atoms): 19 to 44 s each on 16 vCPUs (AMD EPYC, Intel Xeon).", "r²SCAN single point, 6 runs (78 to 83 atoms): 6 to 15 s each on 16 vCPUs (AMD EPYC, Intel Xeon).", "HSE06 single point, 6 runs (78 to 83 atoms): 15 to 24 s each on 16 vCPUs (AMD EPYC, Intel Xeon)."]}